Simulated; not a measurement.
{"series": "Ordered monolayers: R = dodecyl; bare Cu₂O(111); 4.84 molecules per nm²", "what_changes": "the head", "about": "These values are gathered from the members' own records, and the series may have further members that aren't given here. A pair of members is compared in the methods that have both. The methods disagree on it if two put it in opposite orders, each by more than any stated margin, and it's otherwise too close to tell if one is within that margin. Signs are counted likewise. A percentage is null where the mean size is within the margin. Agreement between methods doesn't show that they're right.", "quantities": [{"quantity": "the energy of the equation, per molecule, in eV", "methods_and_checks": ["Plane-wave PAW DFT in VASP 6.6.1, at 0 K with no vibrations. rev-vdW-DF2 relaxed the structures, and r²SCAN+rVV10, optB88-vdW and BEEF-vdW are single points on those. These calculations missed our marks against measured monolayers, as their changes of work function are off by 69 to 87%, mostly too negative, and their energies are unchecked. A second, harder search of 55 random layers found a packing over 0.1 eV lower for 3 of them, by up to 0.3 eV (16%). It moved their changes of work function, which depend strongly on the packing, by about 0.14 eV (12%) on average, and by up to 1.6 eV."], "members": [{"member": "R–COOH → RCOO* + H*", "note": "Not every molecule has a bond to the face, going by distances. Protons moved as it relaxed. In each cell the molecules have given 2 to the face, where by the equation they give 3. The values are of the relaxed structure. One of the face's Cu has moved by 1.2 Å under the layer, and the values include that change of the face.", "rev-vdW-DF2": -2.22, "r²SCAN+rVV10": -2.35, "optB88-vdW": -2.75, "BEEF-vdW": -1.72}, {"member": "R–NH₂ → RNH₂*", "note": "Not every molecule has a bond to the face, going by distances. One of the face's Cu has moved by 1.2 Å under the layer, and the values include that change of the face.", "rev-vdW-DF2": -2.19, "r²SCAN+rVV10": -2.31, "optB88-vdW": -2.64, "BEEF-vdW": -1.74}, {"member": "R–OH → RO* + H*", "note": "Not every molecule has a bond to the face, going by distances. Protons moved as it relaxed. In each cell the molecules have given none to the face, where by the equation they give 3. The values are of the relaxed structure. One of the face's Cu has moved by 1.1 Å under the layer, and the values include that change of the face.", "rev-vdW-DF2": -1.96, "r²SCAN+rVV10": -2.06, "optB88-vdW": -2.42, "BEEF-vdW": -1.52}, {"member": "R–SH → RS* + H*", "note": "The molecules have pulled 2 Cu a cell out of the face, so they may go on to etch it.", "rev-vdW-DF2": -2.54, "r²SCAN+rVV10": -2.67, "optB88-vdW": -2.99, "BEEF-vdW": -2.1}, {"member": "R–SO₃H → RSO₃* + H*", "note": "Not every molecule has a bond to the face, going by distances. Protons moved as it relaxed. In each cell the molecules have given 2 to the face, where by the equation they give 3. The values are of the relaxed structure. One of the face's Cu has moved by 1.2 Å under the layer, and the values include that change of the face.", "rev-vdW-DF2": -2.48, "r²SCAN+rVV10": -2.67, "optB88-vdW": -3.03, "BEEF-vdW": -1.97}], "agreement": {"margin": 0.1, "all methods": {"on_each_member's_sign": {"agree": 5, "disagree": 0}, "on_each_pair's_order": {"agree": 8, "disagree": 0, "too_close_to_tell": 2}}, "r²SCAN+rVV10 against rev-vdW-DF2": {"on_each_member's_sign": {"agree": 5, "disagree": 0}, "on_each_pair's_order": {"agree": 8, "disagree": 0, "too_close_to_tell": 2}, "mean_difference": -0.134, "mean_absolute_difference_as_percent_of_the_mean_size": 5.9, "mean_absolute_difference_in_changes_between_members_as_percent_of_their_mean_size": 13.1}, "optB88-vdW against rev-vdW-DF2": {"on_each_member's_sign": {"agree": 5, "disagree": 0}, "on_each_pair's_order": {"agree": 8, "disagree": 0, "too_close_to_tell": 2}, "mean_difference": -0.488, "mean_absolute_difference_as_percent_of_the_mean_size": 21.4, "mean_absolute_difference_in_changes_between_members_as_percent_of_their_mean_size": 19.3}, "BEEF-vdW against rev-vdW-DF2": {"on_each_member's_sign": {"agree": 5, "disagree": 0}, "on_each_pair's_order": {"agree": 8, "disagree": 0, "too_close_to_tell": 2}, "mean_difference": 0.468, "mean_absolute_difference_as_percent_of_the_mean_size": 20.5, "mean_absolute_difference_in_changes_between_members_as_percent_of_their_mean_size": 13.8}}}, {"quantity": "the change of work function, in eV", "methods_and_checks": ["Plane-wave PAW DFT in VASP 6.6.1, at 0 K with no vibrations. rev-vdW-DF2 relaxed the structures, and r²SCAN+rVV10, optB88-vdW and BEEF-vdW are single points on those. These calculations missed our marks against measured monolayers, as their changes of work function are off by 69 to 87%, mostly too negative, and their energies are unchecked. A second, harder search of 55 random layers found a packing over 0.1 eV lower for 3 of them, by up to 0.3 eV (16%). It moved their changes of work function, which depend strongly on the packing, by about 0.14 eV (12%) on average, and by up to 1.6 eV."], "members": [{"member": "R–COOH → RCOO* + H*", "note": "Not every molecule has a bond to the face, going by distances. Protons moved as it relaxed. In each cell the molecules have given 2 to the face, where by the equation they give 3. The values are of the relaxed structure. One of the face's Cu has moved by 1.2 Å under the layer, and the values include that change of the face.", "rev-vdW-DF2": -1.54, "r²SCAN+rVV10": -1.57, "optB88-vdW": -1.53, "BEEF-vdW": -1.4}, {"member": "R–NH₂ → RNH₂*", "note": "Not every molecule has a bond to the face, going by distances. One of the face's Cu has moved by 1.2 Å under the layer, and the values include that change of the face.", "rev-vdW-DF2": -2.33, "r²SCAN+rVV10": -2.36, "optB88-vdW": -2.35, "BEEF-vdW": -2.27}, {"member": "R–OH → RO* + H*", "note": "Not every molecule has a bond to the face, going by distances. Protons moved as it relaxed. In each cell the molecules have given none to the face, where by the equation they give 3. The values are of the relaxed structure. One of the face's Cu has moved by 1.1 Å under the layer, and the values include that change of the face.", "rev-vdW-DF2": -1.61, "r²SCAN+rVV10": -1.64, "optB88-vdW": -1.62, "BEEF-vdW": -1.55}, {"member": "R–SH → RS* + H*", "note": "The molecules have pulled 2 Cu a cell out of the face, so they may go on to etch it.", "rev-vdW-DF2": -1.39, "r²SCAN+rVV10": -1.4, "optB88-vdW": -1.39, "BEEF-vdW": -1.28}, {"member": "R–SO₃H → RSO₃* + H*", "note": "Not every molecule has a bond to the face, going by distances. Protons moved as it relaxed. In each cell the molecules have given 2 to the face, where by the equation they give 3. The values are of the relaxed structure. One of the face's Cu has moved by 1.2 Å under the layer, and the values include that change of the face.", "rev-vdW-DF2": -0.34, "r²SCAN+rVV10": -0.33, "optB88-vdW": -0.34, "BEEF-vdW": -0.19}], "agreement": {"margin": 0.3, "all methods": {"on_each_member's_sign": {"agree": 4, "disagree": 0, "too_close_to_tell": 1}, "on_each_pair's_order": {"agree": 7, "disagree": 0, "too_close_to_tell": 3}}, "r²SCAN+rVV10 against rev-vdW-DF2": {"on_each_member's_sign": {"agree": 5, "disagree": 0}, "on_each_pair's_order": {"agree": 7, "disagree": 0, "too_close_to_tell": 3}, "mean_difference": -0.018, "mean_absolute_difference_as_percent_of_the_mean_size": 1.5, "mean_absolute_difference_in_changes_between_members_as_percent_of_their_mean_size": 2.4}, "optB88-vdW against rev-vdW-DF2": {"on_each_member's_sign": {"agree": 5, "disagree": 0}, "on_each_pair's_order": {"agree": 7, "disagree": 0, "too_close_to_tell": 3}, "mean_difference": -0.004, "mean_absolute_difference_as_percent_of_the_mean_size": 0.6, "mean_absolute_difference_in_changes_between_members_as_percent_of_their_mean_size": 1.7}, "BEEF-vdW against rev-vdW-DF2": {"on_each_member's_sign": {"agree": 4, "disagree": 0, "too_close_to_tell": 1}, "on_each_pair's_order": {"agree": 7, "disagree": 0, "too_close_to_tell": 3}, "mean_difference": 0.104, "mean_absolute_difference_as_percent_of_the_mean_size": 7.2, "mean_absolute_difference_in_changes_between_members_as_percent_of_their_mean_size": 6.2}}}]}